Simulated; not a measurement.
{"material": "Pbam PbZrO₃(001) on Pnnm FeSe₂(101)", "family": "junctions of semiconductors and insulators", "design": {"substrate": "FeSe2", "film": "PbZrO3", "fit": 1}, "method": "One abrupt interface between two stoichiometric slabs in vacuum, at 0 K, with the film strained to the substrate. Indices are on the axes of each space group's standard setting. Each crystal was relaxed beforehand in r²SCAN+rVV10 in VASP. The learned potential PET-MAD ranked its faces and endings, and with D3 chose the arrangement, and but for magnetic metals and some other magnets set the film's thinning and inner displacements and each slab's far face, which DFT holds as they are. r²SCAN+rVV10 in our DFT code (PAW, 480 eV, dipole correction) relaxed up to 6 Å on each side of the interface, and the same atoms of each slab alone, for up to three pairs of endings. The values are those of the pair with the highest work of separation less the cost of its two cuts, which is the potential's less what the bare slabs gain in DFT. Band edges are those of the unstrained bulk crystals in HSE06, plus any spin–orbit shift, lined up by the atoms' potentials in each slab's middle, and followed to the interface along any field there. The spin–orbit shifts of PbZrO₃ are HSE06's own, on that build. They're how far the whole zone's edges move, against the mean potential, when the coupling is turned on. The spin–orbit shifts of FeSe₂ are from r²SCAN in VASP.", "check_against_measurements": {"summary": "The valence offsets were compared with published measurements on 103 pairs, whatever face was measured, and the conduction offsets on 40, many of them derived from measured gaps. They were 0.91 and 0.93 eV off (root mean square). Half of the valence offsets were within 0.38 eV, but 19 missed by over 1 eV, and the worst by 3.9 eV. Sorted afterwards, those with a face that is said to be made neutral by a partly filled plane, or with a warning of a field, did no better than predicting no change, and those with a gap of over 6 eV were about 1.2 eV off. The work and the dipole are unchecked. About a fifth of the library was added after this comparison: most of its magnets, ordered alloys and semimetals, every crystal of over 24 atoms, and those with Pr, Nd or a noble gas.", "properties": {"valence offset": {"bar": "missed, with a mean error in a change of 0.92 eV, against a bar of 0.35 and 1.76 for predicting no change", "least_change_taken_as_resolved": "0.95 eV"}, "conduction offset": {"bar": "missed, with a mean error in a change of 0.70 eV, against a bar of 0.35 and 1.42 for predicting no change", "least_change_taken_as_resolved": "0.95 eV"}}}, "warnings": ["Only those faces of PbZrO₃ that have small cells were tried, so it may have one of lower energy.", "Nothing tests how far the two crystals would react in time, or whether this interface could be grown. Other faces, endings or oxygen contents can give very different values."], "caution": "Some of these results are doubtful; see the notes after them.", "substrate": {"formula": "FeSe2", "space_group": "Pnnm", "lattice_lengths_A": [4.77, 5.745, 3.572], "face": "(101)", "cells_in_the_ending": 1, "outer_planes_before_relaxing": "Se₂, Fe₂ at 0.6 Å, Se₂ at 1.2 Å, Se₂ at 2.9 Å", "on_the_relaxed_bare_face": "each element's outermost atom lies at a depth of 0.0 Å for Se and 0.7 Å for Fe", "hse06_gap_eV": 1.55, "r2scan_rvv10_gap_without_spin_orbit_coupling_eV": 0.79, "spin_orbit_coupling_included": true, "bare_ionisation_energy_eV": 5.48, "bare_electron_affinity_eV": 3.92}, "film": {"formula": "PbZrO3", "space_group": "Pbam", "lattice_lengths_A": [5.88, 11.804, 8.193], "face": "(001)", "cells_in_the_ending": 1, "outer_planes_before_relaxing": "O₄, Zr₄O₄ at 0.5 Å, Pb₄O₄ at 2.4 Å", "on_the_relaxed_bare_face": "each element's outermost atom lies at a depth of 0.0 Å for O, 0.5 Å for Zr and 2.3 Å for Pb", "note": "The lattice lengths are the unstrained crystal's, and the bare levels the strained film's.", "hse06_gap_eV": 3.46, "r2scan_rvv10_gap_without_spin_orbit_coupling_eV": 3.12, "spin_orbit_coupling_included": true, "bare_ionisation_energy_eV": 5.88, "bare_electron_affinity_eV": 2.42}, "fit": "1 cell of PbZrO₃(001) on 2 of FeSe₂(101), with [100] along [010], in 68.5 Å² and 216 atoms; the film is strained by +1.0% and −2.3% in the plane and +0.5% along its normal", "values": {"valence_offset_eV": -0.25, "conduction_offset_eV": 1.65, "work_of_separation_J_per_m2": 0.69, "shortest_distance_across_A": 2.78, "interface_dipole_eV": 0.15, "alignment": "straddling (type I), with the lower conduction edge in FeSe₂ and the higher valence edge in FeSe₂"}, "standard_errors": {"valence_offset_eV": 0.03, "conduction_offset_eV": 0.03, "shortest_distance_across_A": 0.04}, "definitions": {"valence_offset_eV": "The film's valence edge less the substrate's.", "conduction_offset_eV": "The film's conduction edge less the substrate's.", "work_of_separation_J_per_m2": "The energy to part the interface into two relaxed slabs, with the film still strained.", "shortest_distance_across_A": "The shortest distance between an atom of the substrate and one of the film.", "interface_dipole_eV": "How far joining raises the film's levels against the substrate's, from where a common vacuum level puts them.", "standard_errors": "Rough allowances for tied endings, a field in a slab, charge in r²SCAN's bands or a semimetal's gap on the k-mesh. They aren't statistical, and leave out the method's own error."}, "search": ["the learned potential PET-MAD, with D3's dispersion, relaxed 30 placings of 3 pairs of endings, and has a work of separation of 0.81 J/m² for this one", "FeSe₂ ends, before relaxing and in one cell of its face, in Se₂, Fe₂ at 0.6 Å, Se₂ at 1.2 Å, Se₂ at 2.9 Å", "PbZrO₃ ends, before relaxing and in one cell of its face, in O₄, Zr₄O₄ at 0.5 Å, Pb₄O₄ at 2.4 Å"], "other_endings": ["in the same DFT with PbZrO₃ ending in Zr₄O₄, O₄ at 0.5 Å, Pb₄O₄ at 2.3 Å, which ranks 0.01 J/m² behind: valence offset −0.18 eV, conduction offset +1.72 eV, dipole +0.15 eV and work of separation 0.69 J/m², with a bare ionisation energy of 5.81 eV for PbZrO₃ and Zr–Se nearest across (its joined cell's furthest atom, of O, moved 0.60 Å)", "in the same DFT with PbZrO₃ ending in Pb₄O₄, Zr₄O₄ at 1.9 Å, O₄ at 2.3 Å, which ranks 0.32 J/m² behind: valence offset −0.15 eV, conduction offset +1.75 eV, dipole −0.28 eV and work of separation 0.38 J/m², with a bare ionisation energy of 5.34 eV for PbZrO₃ and O–Se nearest across (its joined cell's furthest atom, of O, moved 0.27 Å)", "another pair of endings ties with the first, in this ranking or in the potential's alone, so its values could have come first"], "bonding": "shortest distance across 2.78 Å (O–Fe, the film's atom first); contacts within 1.17 times their covalent radii and 0.7 Å of both atoms' shortest: Zr–Se 5.8 per nm² at 2.85–2.95 Å", "structure": {"cell_A": [[5.745, 0.0, 0.0], [0.0, 11.919, 0.0], [0.0, 0.0, 60.48]], "symbols": "Se Se Fe Fe Se Se Se Se Fe Fe Se Se Se Se Fe Fe Se Se Se Se Fe Fe Se Se Se Se Fe Fe Se Se Se Se Fe Fe Se Se Se Se Fe Fe Se Se Se Se Fe Fe Se Se Se Se Fe Fe Se Se Se Se Fe Fe Se Se Se Se Fe Fe Se Se Se Se Fe Fe Se Se Se Se Fe Fe Se Se Se Se Fe Fe Se Se Se Se Fe Fe Se Se Se Se Fe Fe Se Se Pb Pb Pb Pb O O O O O O O O Zr Zr Zr Zr O O O O Pb Pb Pb Pb O O O O O O O O Zr Zr Zr Zr O O O O Pb Pb Pb Pb O O O O O O O O Zr Zr Zr Zr O O O O Pb Pb Pb Pb O O O O O O O O Zr Zr Zr Zr O O O O Pb Pb Pb Pb O O O O O O O O Zr Zr Zr Zr O O O O Pb Pb Pb Pb O O O O O O O O Zr Zr Zr Zr O O O O", "substrate_atoms": 96, "positions_from_the_learned_potential_A": [[2.11, 2.13, 6.87], [0.75, 5.12, 6.87], [0.08, 2.99, 7.59], [2.79, 0.01, 7.59], [3.63, 3.77, 7.97], [4.98, 0.79, 7.97], [2.11, 0.09, 9.72], [0.76, 3.07, 9.72], [0.0, 0.93, 10.28], [2.87, 3.91, 10.28], [3.63, 1.74, 10.89], [4.99, 4.72, 10.89], [2.12, 3.93, 12.53], [0.75, 0.95, 12.53], [0.0, 4.74, 13.14], [2.87, 1.76, 13.14], [3.62, 5.56, 13.75], [4.99, 2.58, 13.75], [2.12, 1.79, 15.39], [0.75, 4.77, 15.39], [0.0, 2.6, 16.0], [2.87, 5.58, 16.0], [3.62, 3.42, 16.61], [4.99, 0.44, 16.61], [2.12, 5.61, 18.25], [0.75, 2.63, 18.25], [0.0, 0.46, 18.86], [2.87, 3.44, 18.86], [3.62, 1.28, 19.47], [4.99, 4.26, 19.47], [2.12, 3.47, 21.1], [0.75, 0.49, 21.1], [0.0, 4.28, 21.71], [2.87, 1.3, 21.71], [3.62, 5.1, 22.32], [4.99, 2.12, 22.32], [2.12, 1.32, 23.96], [0.76, 4.3, 23.96], [5.74, 2.13, 24.57], [2.88, 5.12, 24.58], [3.63, 2.97, 25.13], [5.0, 5.95, 25.16], [2.11, 5.21, 26.88], [0.77, 2.23, 26.86], [5.69, 0.04, 27.29], [2.94, 3.02, 27.25], [3.63, 0.91, 27.96], [4.98, 3.85, 27.94], [2.11, 8.09, 6.87], [0.75, 11.07, 6.87], [0.08, 8.95, 7.59], [2.79, 5.97, 7.59], [3.63, 9.73, 7.97], [4.98, 6.75, 7.97], [2.11, 6.05, 9.72], [0.76, 9.03, 9.72], [0.0, 6.89, 10.28], [2.87, 9.87, 10.28], [3.63, 7.7, 10.89], [4.99, 10.68, 10.89], [2.12, 9.89, 12.53], [0.75, 6.91, 12.53], [0.0, 10.7, 13.14], [2.87, 7.72, 13.14], [3.62, 11.52, 13.75], [4.99, 8.54, 13.75], [2.12, 7.75, 15.39], [0.75, 10.73, 15.39], [0.0, 8.56, 16.0], [2.87, 11.54, 16.0], [3.62, 9.38, 16.61], [4.99, 6.4, 16.61], [2.12, 11.57, 18.25], [0.75, 8.59, 18.25], [0.0, 6.42, 18.86], [2.87, 9.4, 18.86], [3.62, 7.24, 19.47], [4.99, 10.22, 19.47], [2.12, 9.43, 21.1], [0.75, 6.45, 21.1], [0.0, 10.24, 21.71], [2.87, 7.26, 21.71], [3.62, 11.06, 22.32], [4.99, 8.08, 22.32], [2.11, 7.28, 23.96], [0.76, 10.26, 23.96], [5.74, 8.09, 24.57], [2.88, 11.08, 24.58], [3.63, 8.93, 25.13], [4.99, 11.91, 25.15], [2.11, 11.17, 26.88], [0.77, 8.19, 26.86], [5.69, 6.0, 27.3], [2.94, 8.98, 27.25], [3.63, 6.87, 27.96], [4.98, 9.82, 27.94], [2.45, 3.53, 53.29], [0.49, 6.93, 53.61], [5.32, 1.15, 53.29], [3.36, 9.67, 53.61], [2.59, 7.59, 53.16], [0.12, 3.36, 53.31], [5.46, 9.01, 53.16], [2.99, 1.33, 53.31], [1.03, 5.66, 51.72], [3.91, 10.95, 51.72], [1.07, 11.49, 51.48], [3.93, 5.11, 51.48], [5.68, 9.78, 51.21], [2.71, 0.76, 51.34], [5.58, 3.93, 51.34], [2.8, 6.82, 51.21], [1.31, 8.36, 50.7], [1.76, 2.69, 51.2], [4.63, 1.99, 51.2], [4.18, 8.24, 50.7], [2.6, 3.77, 49.2], [0.08, 6.88, 49.21], [5.47, 0.91, 49.2], [2.96, 9.73, 49.21], [2.49, 6.34, 49.19], [0.18, 4.08, 49.27], [5.37, 10.26, 49.19], [3.06, 0.6, 49.27], [1.53, 2.48, 47.43], [1.16, 8.16, 47.43], [4.03, 8.44, 47.43], [4.4, 2.2, 47.43], [2.74, 0.85, 47.16], [5.69, 9.79, 47.16], [2.82, 6.81, 47.16], [5.61, 3.83, 47.16], [1.34, 11.28, 46.97], [4.21, 5.31, 46.97], [1.34, 5.32, 46.75], [4.21, 11.28, 46.75], [2.54, 3.88, 45.1], [0.15, 6.77, 45.1], [5.41, 0.8, 45.1], [3.02, 9.83, 45.1], [2.64, 7.19, 45.1], [0.04, 3.45, 45.1], [5.52, 9.41, 45.1], [2.91, 1.23, 45.1], [1.34, 5.32, 43.45], [4.22, 11.28, 43.45], [1.34, 11.28, 43.24], [4.21, 5.32, 43.23], [5.69, 9.79, 43.05], [2.74, 0.85, 43.05], [5.61, 3.83, 43.05], [2.82, 6.81, 43.05], [1.15, 8.15, 42.77], [1.53, 2.48, 42.77], [4.4, 2.2, 42.77], [4.02, 8.45, 42.77], [2.58, 3.78, 40.98], [0.11, 6.86, 40.98], [5.45, 0.9, 40.99], [2.98, 9.74, 40.98], [2.5, 6.45, 40.98], [0.19, 4.2, 40.98], [5.37, 10.15, 40.99], [3.06, 0.48, 40.99], [1.53, 2.48, 39.2], [1.16, 8.16, 39.2], [4.03, 8.44, 39.2], [4.4, 2.2, 39.2], [2.74, 0.85, 38.92], [5.69, 9.79, 38.92], [2.82, 6.81, 38.92], [5.61, 3.83, 38.92], [1.34, 11.28, 38.74], [4.21, 5.31, 38.73], [1.34, 5.32, 38.52], [4.21, 11.28, 38.52], [2.54, 3.88, 36.87], [0.15, 6.77, 36.87], [5.41, 0.8, 36.87], [3.02, 9.83, 36.87], [2.64, 7.19, 36.87], [0.04, 3.45, 36.87], [5.52, 9.41, 36.87], [2.91, 1.23, 36.87], [1.34, 5.32, 35.22], [4.22, 11.28, 35.22], [1.35, 11.27, 35.12], [4.21, 5.31, 35.02], [5.7, 9.79, 34.81], [2.72, 0.85, 34.82], [5.63, 3.84, 34.8], [2.81, 6.82, 34.8], [1.16, 8.16, 34.57], [1.48, 2.45, 34.6], [4.37, 2.22, 34.49], [4.08, 8.4, 34.5], [2.77, 3.71, 32.61], [5.73, 6.98, 32.66], [5.5, 1.0, 32.65], [2.93, 9.69, 32.52], [2.52, 6.45, 32.75], [0.14, 4.17, 32.75], [5.6, 10.12, 32.76], [2.82, 0.57, 32.75], [1.48, 2.49, 30.9], [1.35, 8.36, 30.97], [4.2, 8.25, 31.06], [4.33, 2.25, 31.05], [2.73, 0.8, 30.76], [5.68, 9.89, 30.77], [2.73, 6.71, 30.77], [5.68, 3.94, 30.77], [1.18, 11.43, 30.42], [4.02, 5.14, 30.8], [1.15, 5.5, 30.29], [4.03, 11.12, 30.7]], "relaxed_positions_A": [[2.11, 2.13, 6.87], [0.75, 5.12, 6.87], [0.08, 2.99, 7.59], [2.79, 0.01, 7.59], [3.63, 3.77, 7.97], [4.98, 0.79, 7.97], [2.11, 0.09, 9.72], [0.76, 3.07, 9.72], [0.0, 0.93, 10.28], [2.87, 3.91, 10.28], [3.63, 1.74, 10.89], [4.99, 4.72, 10.89], [2.12, 3.93, 12.53], [0.75, 0.95, 12.53], [0.0, 4.74, 13.14], [2.87, 1.76, 13.14], [3.62, 5.56, 13.75], [4.99, 2.58, 13.75], [2.12, 1.79, 15.39], [0.75, 4.77, 15.39], [0.0, 2.6, 16.0], [2.87, 5.58, 16.0], [3.62, 3.42, 16.61], [4.99, 0.44, 16.61], [2.12, 5.61, 18.25], [0.75, 2.63, 18.25], [0.0, 0.46, 18.86], [2.87, 3.44, 18.86], [3.62, 1.28, 19.47], [4.99, 4.26, 19.47], [2.12, 3.47, 21.1], [0.75, 0.49, 21.1], [0.0, 4.28, 21.71], [2.87, 1.3, 21.71], [3.62, 5.1, 22.32], [4.99, 2.12, 22.32], [2.12, 1.32, 23.96], [0.76, 4.3, 23.97], [5.75, 2.13, 24.56], [2.89, 5.11, 24.58], [3.64, 2.97, 25.13], [5.01, 5.95, 25.19], [2.13, 5.19, 26.88], [0.77, 2.2, 26.86], [5.71, 0.01, 27.34], [2.93, 3.0, 27.25], [3.64, 0.92, 27.94], [4.97, 3.85, 27.91], [2.11, 8.09, 6.87], [0.75, 11.07, 6.87], [0.08, 8.95, 7.59], [2.79, 5.97, 7.59], [3.63, 9.73, 7.97], [4.98, 6.75, 7.97], [2.11, 6.05, 9.72], [0.76, 9.03, 9.72], [0.0, 6.89, 10.28], [2.87, 9.87, 10.28], [3.63, 7.7, 10.89], [4.99, 10.68, 10.89], [2.12, 9.89, 12.53], [0.75, 6.91, 12.53], [0.0, 10.7, 13.14], [2.87, 7.72, 13.14], [3.62, 11.52, 13.75], [4.99, 8.54, 13.75], [2.12, 7.75, 15.39], [0.75, 10.73, 15.39], [0.0, 8.56, 16.0], [2.87, 11.54, 16.0], [3.62, 9.38, 16.61], [4.99, 6.4, 16.61], [2.12, 11.57, 18.25], [0.75, 8.59, 18.25], [0.0, 6.42, 18.86], [2.87, 9.4, 18.86], [3.62, 7.24, 19.47], [4.99, 10.22, 19.47], [2.12, 9.43, 21.1], [0.75, 6.45, 21.1], [0.0, 10.24, 21.71], [2.87, 7.26, 21.71], [3.62, 11.06, 22.32], [4.99, 8.08, 22.32], [2.12, 7.27, 23.96], [0.76, 10.26, 23.97], [5.75, 8.09, 24.57], [2.89, 11.07, 24.57], [3.64, 8.93, 25.13], [5.0, 11.91, 25.17], [2.12, 11.15, 26.87], [0.78, 8.16, 26.86], [5.73, 5.96, 27.39], [2.94, 8.96, 27.26], [3.65, 6.88, 27.96], [4.98, 9.82, 27.91], [2.29, 3.62, 53.19], [0.34, 7.02, 53.51], [5.17, 1.24, 53.19], [3.21, 9.76, 53.52], [2.44, 7.68, 53.06], [-0.04, 3.45, 53.21], [5.31, 9.1, 53.06], [2.84, 1.42, 53.22], [0.88, 5.75, 51.62], [3.76, 11.04, 51.63], [0.92, 11.58, 51.38], [3.78, 5.2, 51.38], [5.53, 9.86, 51.11], [2.56, 0.85, 51.24], [5.43, 4.02, 51.24], [2.65, 6.91, 51.11], [1.15, 8.44, 50.6], [1.61, 2.78, 51.1], [4.48, 2.08, 51.1], [4.03, 8.33, 50.6], [2.44, 3.86, 49.11], [-0.07, 6.97, 49.12], [5.32, 1.0, 49.11], [2.81, 9.82, 49.12], [2.34, 6.43, 49.09], [0.03, 4.17, 49.17], [5.22, 10.34, 49.1], [2.91, 0.68, 49.17], [1.38, 2.57, 47.34], [1.01, 8.25, 47.34], [3.88, 8.53, 47.34], [4.25, 2.29, 47.34], [2.59, 0.94, 47.06], [5.54, 9.88, 47.06], [2.67, 6.9, 47.06], [5.46, 3.92, 47.06], [1.19, 11.37, 46.87], [4.06, 5.4, 46.87], [1.19, 5.41, 46.65], [4.06, 11.37, 46.65], [2.39, 3.97, 45.01], [-0.0, 6.86, 45.0], [5.26, 0.89, 45.0], [2.87, 9.92, 45.0], [2.49, 7.28, 45.0], [-0.11, 3.54, 45.0], [5.37, 9.5, 45.0], [2.76, 1.32, 45.0], [1.19, 5.41, 43.36], [4.06, 11.37, 43.36], [1.19, 11.37, 43.14], [4.06, 5.4, 43.13], [5.54, 9.88, 42.95], [2.59, 0.94, 42.95], [5.46, 3.92, 42.95], [2.67, 6.9, 42.95], [1.0, 8.24, 42.67], [1.38, 2.57, 42.67], [4.25, 2.28, 42.67], [3.87, 8.53, 42.68], [2.42, 3.87, 40.89], [-0.04, 6.95, 40.89], [5.3, 0.99, 40.89], [2.83, 9.83, 40.89], [2.35, 6.54, 40.89], [0.03, 4.29, 40.89], [5.22, 10.24, 40.89], [2.91, 0.57, 40.89], [1.38, 2.57, 39.1], [1.01, 8.25, 39.1], [3.88, 8.53, 39.1], [4.25, 2.29, 39.1], [2.59, 0.94, 38.83], [5.54, 9.88, 38.83], [2.67, 6.9, 38.83], [5.46, 3.92, 38.83], [1.19, 11.37, 38.64], [4.06, 5.4, 38.64], [1.19, 5.41, 38.42], [4.06, 11.37, 38.42], [2.39, 3.97, 36.77], [-0.0, 6.86, 36.77], [5.26, 0.89, 36.77], [2.87, 9.92, 36.77], [2.49, 7.28, 36.77], [-0.11, 3.54, 36.77], [5.37, 9.5, 36.77], [2.76, 1.32, 36.77], [1.19, 5.41, 35.12], [4.06, 11.37, 35.12], [1.2, 11.36, 35.02], [4.06, 5.41, 34.88], [5.55, 9.9, 34.74], [2.57, 0.93, 34.74], [5.49, 3.93, 34.73], [2.65, 6.9, 34.72], [1.03, 8.26, 34.45], [1.32, 2.53, 34.47], [4.21, 2.31, 34.36], [3.96, 8.46, 34.35], [2.62, 3.8, 32.56], [5.53, 7.09, 32.64], [5.37, 1.12, 32.59], [2.79, 9.76, 32.45], [2.32, 6.5, 32.64], [0.03, 4.3, 32.65], [5.45, 10.25, 32.67], [2.65, 0.62, 32.65], [1.34, 2.59, 30.79], [1.18, 8.46, 30.86], [4.03, 8.32, 30.96], [4.19, 2.34, 30.94], [2.58, 0.89, 30.69], [5.53, 10.0, 30.7], [2.54, 6.8, 30.69], [5.53, 4.05, 30.7], [0.99, 11.57, 30.15], [3.84, 5.21, 30.68], [0.96, 5.62, 29.97], [3.84, 11.17, 30.57]], "largest_force_eV_per_A": 0.049}, "notes_on_the_results": {"warnings": ["The comparison with measurements had no search of the whole zone, and took every spin–orbit shift from r²SCAN, so it doesn't test how the edges of FeSe₂ and PbZrO₃ are found here."]}, "run_times": ["structure search with the learned potential PET-MAD and D3 (216 atoms): 658 s on 16 vCPUs (AMD EPYC).", "r²SCAN+rVV10 potentials and edges of a bulk crystal in our DFT code, 2 runs (6 to 40 atoms): 6 to 16 s each on 16 vCPUs (AMD EPYC, Intel Xeon).", "HSE06 band edges of a bulk crystal in our DFT code (6 atoms): 12 s on 16 vCPUs (AMD EPYC).", "HSE06 band edges of a bulk crystal in our DFT code (40 atoms): 50 s on 60 vCPUs (AMD EPYC).", "r²SCAN+rVV10 relaxation of a slab in our DFT code, 8 runs (96 to 216 atoms): 111 to 3,838 s each on 16 vCPUs (AMD EPYC, Intel Xeon).", "r²SCAN+rVV10 single point of a slab in our DFT code, 7 runs (96 to 216 atoms): 93 to 702 s each on 16 vCPUs (Intel Xeon).", "HSE06 band edges of FeSe₂, at listed points and over the zone, in our DFT code (6 atoms): 11 s on 16 vCPUs (AMD EPYC).", "HSE06 band edges of PbZrO₃, at listed points and over the zone, in our DFT code (40 atoms): 43 s on 16 vCPUs (AMD EPYC).", "HSE06 band edges of PbZrO₃ over the zone, without and with spin–orbit coupling, each started from r²SCAN, in our DFT code (40 atoms): 4,002 s on 16 vCPUs (Intel Xeon)."]}